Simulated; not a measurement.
{"material": "Fd-3m YIr₂(100) on Pcca BiGaO₃(001)", "family": "metals on semiconductors and insulators", "design": {"substrate": "BiGaO3", "film": "YIr2", "fit": 1}, "method": "One abrupt interface between two stoichiometric slabs in vacuum, at 0 K, with the film strained to the substrate. Indices are on the axes of each space group's standard setting. Each crystal was relaxed beforehand in r²SCAN+rVV10 in VASP. The learned potential PET-MAD ranked its faces and endings, and with D3 chose the arrangement, and but for magnetic metals and some other magnets set the film's thinning and inner displacements and each slab's far face, which DFT holds as they are. r²SCAN+rVV10 in our DFT code (PAW, 480 eV, dipole correction) relaxed up to 6 Å on each side of the interface, and the same atoms of each slab alone, for up to three pairs of endings. The values are those of the pair with the highest work of separation less the cost of its two cuts, which is the potential's less what the bare slabs gain in DFT. Band edges are those of the unstrained bulk crystals in HSE06, plus any spin–orbit shift from r²SCAN in VASP, lined up by the atoms' potentials in each slab's middle, and followed to the interface along any field there.", "check_against_measurements": {"summary": "The barriers were compared with published measurements on 249 pairs, whatever face was measured and with a pair's two barriers related by its measured gap, and were 0.45 eV off for electrons and 0.53 for holes (root mean square), with the largest misses on wide gaps. Their differences between two substrates under one metal beat predicting none, though for electrons only narrowly without the gaps of over 5 eV, but those between two metals on one substrate didn't: they were 0.44 eV off against 0.38, though 70% of those measured at 0.2 eV or more had the right sign. The works were compared with those of 62 pairs, mostly from liquid drops on ceramics or glass and then raised by 28% (the median by which the solid metals' calculated surface energies exceed their liquids' measured surface tensions), and were 0.76 J/m² too high on average, most of all on nitrides, SiC and diamond, and their differences were worse than predicting none (1.04 against 0.54 J/m²). The dipole is unchecked. Where two metals' barriers were calculated to differ by 0.65 eV or more, the measured difference was typically a third of that, so a ranking of metals is the calculation's, and may not hold in real contacts. The 25 electron barriers that were calculated at 0.6 eV or less, with 1.5 eV or more for holes, were 0.5 eV too low on average. About a fifth of the library was added after this comparison: most of its magnets, ordered alloys and semimetals, every crystal of over 24 atoms, and those with Pr, Nd or a noble gas. Eleven electron barriers with those metals, seven of them Cr's, were then 0.77 eV off, or 0.43 without Cr on BN, which was 2.2 eV too low. Three more were stopped unfinished.", "properties": {"electron barrier": {"bar": "missed, with an error in a change of substrate of 0.63 eV, against a bar of 0.40 and 1.31 for predicting no change", "least_change_taken_as_resolved": "0.65 eV"}, "hole barrier": {"bar": "missed, with an error in a change of substrate of 0.80 eV, against a bar of 0.40 and 1.71 for predicting no change", "least_change_taken_as_resolved": "0.8 eV"}}, "failed": {"a barrier's change between two metals on one substrate": "an error of 0.44 eV, against a bar of 0.40 and 0.38 for predicting no change", "work of separation": "an error in a change of 1.04 J/m², against a bar of 0.45 and 0.54 for predicting no change"}}, "known_limit": "Against measurements of liquid metals on crystals with a gap, this method's works of separation did worse than predicting no change. They are those of ideal, clean faces, and can be many times the measured ones, above all on diamond, SiC and nitrides.", "warnings": ["Nothing tests how far the two crystals would react in time, or whether this interface could be grown. Other faces, endings or oxygen contents can give very different values."], "caution": "Some of these results are doubtful; see the notes after them.", "substrate": {"formula": "BiGaO3", "space_group": "Pcca", "lattice_lengths_A": [5.413, 5.143, 9.878], "face": "(001)", "cells_in_the_ending": 1, "outer_planes_before_relaxing": "O, BiGa at 1.2 Å, O₂ at 2.0 Å, O₂ at 3.0 Å (the cut goes through a plane of O₂, and leaves it partly filled, with O)", "on_the_relaxed_bare_face": "each element's outermost atom lies at a depth of 0.0 Å for O, 1.0 Å for Bi and 1.3 Å for Ga", "hse06_gap_eV": 2.94, "r2scan_rvv10_gap_without_spin_orbit_coupling_eV": 2.34, "spin_orbit_coupling_included": true, "bare_ionisation_energy_eV": 7.15, "bare_electron_affinity_eV": 4.2}, "film": {"formula": "YIr2", "space_group": "Fd-3m", "lattice_lengths_A": [7.514, 7.514, 7.514], "face": "(100)", "cells_in_the_ending": 1, "outer_planes_before_relaxing": "Y, Ir₂ at 0.9 Å, Y at 1.9 Å, Ir₂ at 2.8 Å", "on_the_relaxed_bare_face": "each element's outermost atom lies at a depth of 0.0 Å for Y and 0.9 Å for Ir", "note": "The lattice lengths are the unstrained crystal's, and the bare levels the strained film's.", "bare_work_function_eV": 3.2}, "fit": "1 cell of YIr₂(100) on 1 of BiGaO₃(001), with [01-1] along [010], in 27.8 Å² and 61 atoms; the film is strained by +1.9% and −3.2% in the plane and +1.1% along its normal", "values": {"electron_barrier_eV": 0.41, "hole_barrier_eV": 2.53, "work_of_separation_J_per_m2": 2.51, "shortest_distance_across_A": 2.14, "interface_dipole_eV": -1.41}, "standard_errors": {}, "definitions": {"electron_barrier_eV": "The substrate's conduction edge less the Fermi level.", "hole_barrier_eV": "The Fermi level less the substrate's valence edge.", "work_of_separation_J_per_m2": "The energy to part the interface into two relaxed slabs, with the film still strained.", "shortest_distance_across_A": "The shortest distance between an atom of the substrate and one of the film.", "interface_dipole_eV": "How far joining raises the film's levels against the substrate's, from where a common vacuum level puts them."}, "search": ["the learned potential PET-MAD, with D3's dispersion, relaxed 32 placings of 3 pairs of endings, and has a work of separation of 2.65 J/m² for this one", "BiGaO₃ ends, before relaxing and in one cell of its face, in O, BiGa at 1.2 Å, O₂ at 2.0 Å, O₂ at 3.0 Å (the cut goes through a plane of O₂, and leaves it partly filled, with O)", "YIr₂ ends, before relaxing and in one cell of its face, in Y, Ir₂ at 0.9 Å, Y at 1.9 Å, Ir₂ at 2.8 Å"], "other_endings": ["in the same DFT with YIr₂ ending in Ir, Y at 0.9 Å, Ir₂ at 1.9 Å, Y at 2.8 Å (the cut goes through a plane of Ir₂, and leaves it partly filled, with Ir), which ranks 0.65 J/m² behind: electron barrier 0.56 eV, hole barrier 2.39 eV, dipole −0.97 eV and work of separation 2.11 J/m², with a bare work function of 3.79 eV for YIr₂ and Ir–O nearest across (its joined cell's furthest atom, of O, moved 1.34 Å; less sure, for a rearranged joined cell)", "in the same DFT with YIr₂ ending in Ir₂, Y at 0.9 Å, Ir₂ at 1.9 Å, Y at 2.8 Å, which ranks 0.73 J/m² behind: electron barrier 1.13 eV, hole barrier 1.81 eV, dipole −0.60 eV and work of separation 1.77 J/m², with a bare work function of 4.74 eV for YIr₂ and Y–O nearest across (its joined cell's furthest atom, of Ga, moved 0.49 Å)"], "bonding": "shortest distance across 2.14 Å (Y–O, the film's atom first); contacts within 1.17 times their covalent radii and 0.7 Å of both atoms' shortest: Y–O 14.4 per nm² at 2.14–2.44 Å, Ir–Ga 7.2 per nm² at 2.67–3.06 Å, Ir–Bi 7.2 per nm² at 2.77–3.13 Å", "structure": {"cell_A": [[5.143, 0.0, 0.0], [0.0, 5.413, 0.0], [0.0, 0.0, 46.08]], "symbols": "O Ga Bi O O O O Bi Ga O O Ga Bi O O O O Bi Ga O O Ga Bi O O O O Bi Ga O O Ga Bi O O O O Bi Ga O Ir Ir Y Ir Ir Y Ir Ir Y Ir Ir Y Ir Ir Y Ir Ir Y Ir Ir Y", "substrate_atoms": 40, "positions_from_the_learned_potential_A": [[3.4, 3.03, 6.94], [2.71, 2.04, 8.28], [4.87, 4.15, 7.95], [0.92, 2.18, 8.6], [3.63, 0.54, 8.87], [3.62, 3.26, 9.57], [0.88, 4.85, 10.06], [5.06, 1.34, 10.37], [2.45, 4.16, 10.71], [1.88, 2.68, 11.73], [3.31, 5.4, 11.79], [2.57, 1.35, 12.84], [0.0, 4.06, 13.1], [1.19, 0.51, 13.72], [3.96, 2.19, 13.72], [3.96, 4.9, 14.73], [1.19, 3.22, 14.73], [0.0, 1.35, 15.35], [2.57, 4.06, 15.62], [3.29, 2.71, 16.7], [1.85, 0.0, 16.7], [2.57, 1.35, 17.78], [0.0, 4.06, 18.04], [1.19, 2.19, 18.66], [3.96, 0.51, 18.66], [3.96, 3.22, 19.67], [1.19, 4.9, 19.67], [0.0, 1.35, 20.29], [2.57, 4.06, 20.56], [1.89, 2.69, 21.63], [3.34, 5.32, 21.74], [2.41, 1.23, 22.66], [4.92, 3.99, 23.01], [0.79, 0.47, 23.04], [3.42, 2.03, 23.99], [3.85, 4.54, 24.82], [0.96, 3.23, 24.85], [5.06, 1.32, 25.26], [2.69, 3.21, 25.63], [2.1, 4.67, 26.8], [3.74, 4.51, 39.14], [1.23, 4.51, 39.11], [2.49, 1.8, 38.51], [5.06, 0.48, 37.36], [5.06, 3.11, 37.36], [2.49, 4.51, 36.47], [1.23, 1.8, 35.5], [3.75, 1.8, 35.49], [5.06, 4.51, 34.53], [2.49, 3.15, 33.57], [2.48, 0.45, 33.57], [5.06, 1.8, 32.63], [3.8, 4.51, 31.7], [1.2, 4.5, 31.66], [2.52, 1.79, 30.77], [5.02, 0.43, 29.68], [5.09, 3.14, 29.74], [2.54, 4.5, 28.91], [1.38, 1.78, 28.07], [3.82, 1.86, 27.69], [5.14, 4.28, 26.83]], "relaxed_positions_A": [[3.4, 3.03, 6.94], [2.71, 2.04, 8.28], [4.87, 4.15, 7.95], [0.92, 2.18, 8.6], [3.63, 0.54, 8.87], [3.62, 3.26, 9.57], [0.88, 4.85, 10.06], [5.06, 1.34, 10.37], [2.45, 4.16, 10.71], [1.88, 2.68, 11.73], [3.31, 5.4, 11.79], [2.57, 1.35, 12.84], [0.0, 4.06, 13.1], [1.19, 0.51, 13.72], [3.96, 2.19, 13.72], [3.96, 4.9, 14.73], [1.19, 3.22, 14.73], [0.0, 1.35, 15.35], [2.57, 4.06, 15.62], [3.29, 2.71, 16.7], [1.85, 0.0, 16.7], [2.57, 1.35, 17.78], [0.0, 4.06, 18.04], [1.19, 2.19, 18.66], [3.96, 0.51, 18.66], [3.96, 3.22, 19.67], [1.19, 4.9, 19.67], [0.0, 1.35, 20.29], [2.57, 4.06, 20.56], [1.89, 2.69, 21.62], [3.35, 5.32, 21.72], [2.42, 1.24, 22.65], [4.91, 4.0, 23.01], [0.79, 0.47, 22.98], [3.43, 2.03, 23.99], [3.85, 4.55, 24.82], [0.96, 3.23, 24.82], [5.11, 1.31, 25.24], [2.69, 3.18, 25.61], [2.09, 4.68, 26.77], [3.69, 4.51, 39.09], [1.18, 4.51, 39.06], [2.45, 1.8, 38.46], [5.01, 0.48, 37.31], [5.01, 3.11, 37.32], [2.45, 4.51, 36.42], [1.18, 1.8, 35.45], [3.71, 1.8, 35.44], [5.02, 4.51, 34.48], [2.44, 3.15, 33.52], [2.44, 0.45, 33.52], [5.01, 1.8, 32.58], [3.74, 4.48, 31.64], [1.17, 4.51, 31.6], [2.48, 1.78, 30.71], [5.02, 0.45, 29.67], [5.05, 3.13, 29.72], [2.51, 4.48, 28.86], [1.39, 1.75, 27.99], [3.85, 1.88, 27.63], [5.14, 4.26, 26.82]], "largest_force_eV_per_A": 0.06}, "notes_on_the_results": {"warnings": ["BiGaO₃'s bare levels, and so the dipole, are those of its partly filled plane, and may be far from a real surface's. So may the line-up, where the crystals hardly bond."]}, "run_times": ["structure search with the learned potential PET-MAD and D3 (61 atoms): 192 s on 16 vCPUs (AMD EPYC).", "r²SCAN+rVV10 potentials and edges of a bulk crystal in our DFT code (20 atoms): 7 s on 16 vCPUs (AMD EPYC).", "HSE06 band edges of a bulk crystal in our DFT code (20 atoms): 26 s on 60 vCPUs (AMD EPYC).", "r²SCAN+rVV10 relaxation of a slab in our DFT code, 7 runs (21 to 61 atoms): 29 to 1,012 s each on 16 vCPUs (AMD EPYC, Intel Xeon).", "r²SCAN+rVV10 single point of a slab in our DFT code, 7 runs (21 to 61 atoms): 17 to 138 s each on 16 vCPUs (AMD EPYC, Intel Xeon)."]}